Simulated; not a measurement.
{"material": "P2₁/c MoO₂(010) on P6₃/mmc MoTe₂(0001)", "family": "metals on semiconductors and insulators", "design": {"substrate": "MoTe2", "film": "MoO2", "fit": 1}, "method": "One abrupt interface between two stoichiometric slabs in vacuum, at 0 K, with the film strained to the substrate. Indices are on the axes of each space group's standard setting. Each crystal was relaxed beforehand in r²SCAN+rVV10 in VASP. The learned potential PET-MAD ranked its faces and endings, and with D3 chose the arrangement, and but for magnetic metals and some other magnets set the film's thinning and inner displacements and each slab's far face, which DFT holds as they are. r²SCAN+rVV10 in our DFT code (PAW, 480 eV, dipole correction) relaxed up to 6 Å on each side of the interface, and the same atoms of each slab alone, for up to three pairs of endings. The values are those of the pair with the highest work of separation less the cost of its two cuts, which is the potential's less what the bare slabs gain in DFT. Band edges are those of the unstrained bulk crystals in HSE06, plus any spin–orbit shift from r²SCAN in VASP, lined up by the atoms' potentials in each slab's middle, and followed to the interface along any field there.", "check_against_measurements": {"summary": "The barriers were compared with published measurements on 249 pairs, whatever face was measured and with a pair's two barriers related by its measured gap, and were 0.45 eV off for electrons and 0.53 for holes (root mean square), with the largest misses on wide gaps. Their differences between two substrates under one metal beat predicting none, though for electrons only narrowly without the gaps of over 5 eV, but those between two metals on one substrate didn't: they were 0.44 eV off against 0.38, though 70% of those measured at 0.2 eV or more had the right sign. The works were compared with those of 62 pairs, mostly from liquid drops on ceramics or glass and then raised by 28% (the median by which the solid metals' calculated surface energies exceed their liquids' measured surface tensions), and were 0.76 J/m² too high on average, most of all on nitrides, SiC and diamond, and their differences were worse than predicting none (1.04 against 0.54 J/m²). The dipole is unchecked. Where two metals' barriers were calculated to differ by 0.65 eV or more, the measured difference was typically a third of that, so a ranking of metals is the calculation's, and may not hold in real contacts. The 25 electron barriers that were calculated at 0.6 eV or less, with 1.5 eV or more for holes, were 0.5 eV too low on average. About a fifth of the library was added after this comparison: most of its magnets, ordered alloys and semimetals, every crystal of over 24 atoms, and those with Pr, Nd or a noble gas. Eleven electron barriers with those metals, seven of them Cr's, were then 0.77 eV off, or 0.43 without Cr on BN, which was 2.2 eV too low. Three more were stopped unfinished.", "properties": {"electron barrier": {"bar": "missed, with an error in a change of substrate of 0.63 eV, against a bar of 0.40 and 1.31 for predicting no change", "least_change_taken_as_resolved": "0.65 eV"}, "hole barrier": {"bar": "missed, with an error in a change of substrate of 0.80 eV, against a bar of 0.40 and 1.71 for predicting no change", "least_change_taken_as_resolved": "0.8 eV"}}, "failed": {"a barrier's change between two metals on one substrate": "an error of 0.44 eV, against a bar of 0.40 and 0.38 for predicting no change", "work of separation": "an error in a change of 1.04 J/m², against a bar of 0.45 and 0.54 for predicting no change"}}, "known_limit": "Against measurements of liquid metals on crystals with a gap, this method's works of separation did worse than predicting no change. They are those of ideal, clean faces, and can be many times the measured ones, above all on diamond, SiC and nitrides.", "warnings": ["MoO₂ is taken to have no magnetic order, and so has no spin here, whether or not r²SCAN would give it a moment.", "Nothing tests how far the two crystals would react in time, or whether this interface could be grown. Other faces, endings or oxygen contents can give very different values."], "caution": "Some of these results are doubtful; see the notes after them.", "substrate": {"formula": "MoTe2", "space_group": "P6_3/mmc", "lattice_lengths_A": [3.546, 3.546, 14.239], "face": "(0001)", "cells_in_the_ending": 1, "outer_planes_before_relaxing": "Te, Mo at 1.8 Å", "on_the_relaxed_bare_face": "each element's outermost atom lies at a depth of 0.0 Å for Te and 1.8 Å for Mo", "hse06_gap_eV": 1.21, "r2scan_rvv10_gap_without_spin_orbit_coupling_eV": 0.9, "spin_orbit_coupling_included": true, "bare_ionisation_energy_eV": 5.14, "bare_electron_affinity_eV": 3.93}, "film": {"formula": "MoO2", "space_group": "P2_1/c", "lattice_lengths_A": [5.534, 4.865, 5.636], "face": "(010)", "cells_in_the_ending": 1, "outer_planes_before_relaxing": "O₂, Mo₂ at 1.1 Å, O₂ at 2.1 Å, O₂ at 2.5 Å", "on_the_relaxed_bare_face": "each element's outermost atom lies at a depth of 0.0 Å for O and 1.3 Å for Mo", "note": "The lattice lengths are the unstrained crystal's, and the bare levels the strained film's.", "bare_work_function_eV": 6.22}, "fit": "3 cells of MoO₂(010) on 7 of MoTe₂(0001), with [201] along [5-4-10], in 76.2 Å² and 174 atoms; the film is strained by −1.9% and −4.0% in the plane and +3.5% along its normal", "values": {"electron_barrier_eV": 0.99, "hole_barrier_eV": 0.22, "work_of_separation_J_per_m2": 0.29, "shortest_distance_across_A": 3.2, "interface_dipole_eV": 1.3}, "standard_errors": {"electron_barrier_eV": 0.2, "hole_barrier_eV": 0.2, "interface_dipole_eV": 0.2}, "definitions": {"electron_barrier_eV": "The substrate's conduction edge less the Fermi level.", "hole_barrier_eV": "The Fermi level less the substrate's valence edge.", "work_of_separation_J_per_m2": "The energy to part the interface into two relaxed slabs, with the film still strained.", "shortest_distance_across_A": "The shortest distance between an atom of the substrate and one of the film.", "interface_dipole_eV": "How far joining raises the film's levels against the substrate's, from where a common vacuum level puts them.", "standard_errors": "Rough allowances for tied endings, a field in a slab, charge in r²SCAN's bands or a semimetal's gap on the k-mesh. They aren't statistical, and leave out the method's own error."}, "search": ["the learned potential PET-MAD, with D3's dispersion, relaxed 32 placings, and has a work of separation of 0.30 J/m² for this one", "MoTe₂ ends, before relaxing and in one cell of its face, in Te, Mo at 1.8 Å", "MoO₂ ends, before relaxing and in one cell of its face, in O₂, Mo₂ at 1.1 Å, O₂ at 2.1 Å, O₂ at 2.5 Å"], "other_endings": [], "bonding": "shortest distance across 3.20 Å (O–Te, the film's atom first); contacts within 1.17 times their covalent radii and 0.7 Å of both atoms' shortest: none", "structure": {"cell_A": [[-1.773, 9.212, 0.0], [-7.092, -6.142, 0.0], [0.0, 0.0, 53.76]], "symbols": "Te Mo Te Te Mo Te Te Mo Te Te Mo Te Te Mo Te Te Mo Te Te Mo Te Te Mo Te Te Mo Te Te Mo Te Te Mo Te Te Mo Te Te Mo Te Te Mo Te Te Mo Te Te Mo Te Te Mo Te Te Mo Te Te Mo Te Te Mo Te Te Mo Te Te Mo Te Te Mo Te Te Mo Te Te Mo Te Te Mo Te Te Mo Te Te Mo Te O O Mo Mo O O O O Mo Mo O O O O Mo Mo O O O O Mo Mo O O O O Mo Mo O O O O Mo Mo O O O O Mo Mo O O O O Mo Mo O O O O Mo Mo O O O O Mo Mo O O O O Mo Mo O O O O Mo Mo O O O O Mo Mo O O O O Mo Mo O O O O Mo Mo O O", "substrate_atoms": 84, "positions_from_the_learned_potential_A": [[-3.55, -2.05, 6.59], [-5.33, -1.02, 8.38], [-3.55, -2.05, 10.17], [-5.32, -1.02, 13.65], [-3.55, -2.05, 15.45], [-5.32, -1.02, 17.24], [-3.55, -2.05, 20.77], [-5.32, -1.02, 22.57], [-3.55, -2.05, 24.36], [-5.28, -1.04, 27.84], [-3.5, -2.07, 29.63], [-5.28, -1.04, 31.43], [-5.32, 1.02, 6.59], [-7.1, 2.05, 8.38], [-5.32, 1.02, 10.17], [-7.09, 2.05, 13.65], [-5.32, 1.02, 15.45], [-7.09, 2.05, 17.24], [-5.32, 1.02, 20.77], [-7.09, 2.05, 22.57], [-5.32, 1.02, 24.36], [-7.06, 2.03, 27.85], [-5.28, 1.01, 29.64], [-7.05, 2.03, 31.45], [-1.78, 1.02, 6.59], [-3.55, 2.05, 8.38], [-1.78, 1.02, 10.17], [-3.55, 2.05, 13.65], [-1.77, 1.02, 15.45], [-3.55, 2.05, 17.24], [-1.77, 1.02, 20.77], [-3.55, 2.05, 22.57], [-1.77, 1.02, 24.36], [-3.51, 2.03, 27.84], [-1.72, 1.01, 29.61], [-3.49, 2.02, 31.4], [-3.55, 4.09, 6.59], [-5.33, 5.12, 8.38], [-3.55, 4.09, 10.17], [-5.32, 5.12, 13.65], [-3.55, 4.09, 15.45], [-5.32, 5.12, 17.24], [-3.55, 4.09, 20.77], [-5.32, 5.12, 22.57], [-3.55, 4.09, 24.36], [-5.28, 5.1, 27.85], [-3.5, 4.08, 29.64], [-5.28, 5.1, 31.44], [-7.1, 4.09, 6.59], [-7.1, -4.09, 8.38], [-7.1, 4.09, 10.17], [-7.09, -4.09, 13.65], [-7.09, 4.09, 15.45], [-7.09, -4.09, 17.24], [-7.09, 4.09, 20.77], [-7.09, -4.09, 22.57], [-7.09, 4.09, 24.36], [-7.04, -4.11, 27.84], [-7.05, 4.08, 29.65], [-7.06, -4.11, 31.42], [-7.1, -2.05, 6.59], [-1.78, 5.12, 8.38], [-7.1, -2.05, 10.17], [-1.77, 5.12, 13.65], [-7.09, -2.05, 15.45], [-1.77, 5.12, 17.24], [-7.09, -2.05, 20.77], [-1.77, 5.12, 22.57], [-7.09, -2.05, 24.36], [-1.73, 5.1, 27.85], [-7.05, -2.06, 29.64], [-1.72, 5.1, 31.44], [-1.78, 7.17, 6.59], [-1.78, -1.02, 8.38], [-1.78, 7.16, 10.17], [-1.77, -1.02, 13.65], [-1.77, 7.17, 15.45], [-1.77, -1.02, 17.24], [-1.77, 7.17, 20.77], [-1.77, -1.02, 22.57], [-1.77, 7.17, 24.36], [-1.73, -1.05, 27.84], [-1.73, 7.15, 29.65], [-1.73, -1.03, 31.41], [-5.92, -3.05, 47.17], [-4.66, -0.57, 46.92], [-3.88, 3.35, 45.8], [-4.63, 0.93, 45.73], [-4.44, 5.11, 44.96], [-1.9, -1.57, 44.89], [-4.49, -2.09, 44.39], [-3.46, 0.49, 44.33], [-5.52, 5.61, 43.31], [-3.05, -1.27, 43.25], [-5.09, 3.85, 42.38], [-4.06, 6.43, 42.26], [-4.97, -3.3, 41.87], [-4.22, -0.75, 41.79], [-3.94, 3.34, 40.82], [-4.61, 0.99, 40.76], [-4.34, 5.09, 39.82], [-3.59, 7.63, 39.73], [-4.49, -2.09, 39.32], [-3.46, 0.49, 39.2], [-5.5, 5.6, 38.34], [-3.02, -1.28, 38.27], [-5.07, 3.84, 37.28], [-4.05, 6.42, 37.19], [-4.86, -3.32, 36.68], [-4.11, -0.78, 36.62], [-3.92, 3.4, 35.87], [-4.68, 0.99, 35.8], [-3.84, 4.88, 34.63], [-2.59, 7.35, 34.39], [-4.14, 2.07, 47.17], [-2.89, 4.55, 46.92], [-2.11, 8.47, 45.8], [-2.86, 6.04, 45.73], [-0.9, 1.02, 44.96], [-7.22, -2.59, 44.89], [-2.72, 3.03, 44.39], [-1.69, 5.61, 44.33], [-1.98, 1.52, 43.31], [-1.27, 3.85, 43.25], [-1.54, -0.24, 42.38], [-0.52, 2.34, 42.26], [-3.19, 1.82, 41.87], [-2.45, 4.37, 41.79], [-2.16, 8.46, 40.82], [-2.83, 6.11, 40.76], [-0.79, 0.99, 39.82], [-7.14, -2.61, 39.73], [-2.72, 3.01, 39.31], [-1.69, 5.6, 39.21], [-1.95, 1.5, 38.33], [-1.25, 3.83, 38.28], [-1.52, -0.26, 37.24], [-0.51, 2.32, 37.19], [-3.09, 1.8, 36.65], [-2.33, 4.34, 36.64], [-2.12, 8.51, 35.86], [-2.88, 6.09, 35.79], [-0.25, 0.77, 34.61], [-6.18, -2.85, 34.39], [-2.37, 7.19, 47.17], [-8.21, 3.52, 46.92], [-5.66, -1.76, 45.8], [-6.41, -4.19, 45.73], [-6.22, -0.0, 44.96], [-5.44, 2.53, 44.89], [-8.04, 2.01, 44.39], [-7.01, 4.59, 44.33], [-7.3, 0.5, 43.31], [-6.59, 2.83, 43.25], [-6.86, -1.27, 42.38], [-5.83, 1.31, 42.26], [-1.42, 6.94, 41.87], [-7.77, 3.34, 41.79], [-5.71, -1.78, 40.82], [-6.38, -4.12, 40.76], [-6.11, -0.03, 39.83], [-5.37, 2.51, 39.74], [-8.04, 1.99, 39.32], [-7.0, 4.58, 39.21], [-7.27, 0.47, 38.35], [-6.58, 2.81, 38.29], [-6.84, -1.29, 37.27], [-5.82, 1.3, 37.22], [-8.41, 0.78, 36.69], [-7.65, 3.32, 36.66], [-5.69, -1.72, 35.86], [-6.42, -4.14, 35.79], [-5.69, -0.2, 34.66], [-4.52, 2.3, 34.42]], "relaxed_positions_A": [[-3.55, -2.05, 6.59], [-5.33, -1.02, 8.38], [-3.55, -2.05, 10.17], [-5.32, -1.02, 13.65], [-3.55, -2.05, 15.45], [-5.32, -1.02, 17.24], [-3.55, -2.05, 20.77], [-5.32, -1.02, 22.57], [-3.55, -2.05, 24.36], [-5.31, -1.02, 27.84], [-3.54, -2.06, 29.62], [-5.31, -1.04, 31.42], [-5.32, 1.02, 6.59], [-7.1, 2.05, 8.38], [-5.32, 1.02, 10.17], [-7.09, 2.05, 13.65], [-5.32, 1.02, 15.45], [-7.09, 2.05, 17.24], [-5.32, 1.02, 20.77], [-7.09, 2.05, 22.57], [-5.32, 1.02, 24.36], [-7.09, 2.04, 27.86], [-5.31, 1.02, 29.65], [-7.09, 2.04, 31.45], [-1.78, 1.02, 6.59], [-3.55, 2.05, 8.38], [-1.78, 1.02, 10.17], [-3.55, 2.05, 13.65], [-1.77, 1.02, 15.45], [-3.55, 2.05, 17.24], [-1.77, 1.02, 20.77], [-3.55, 2.05, 22.57], [-1.77, 1.02, 24.36], [-3.55, 2.05, 27.85], [-1.77, 1.02, 29.62], [-3.52, 2.04, 31.43], [-3.55, 4.09, 6.59], [-5.33, 5.12, 8.38], [-3.55, 4.09, 10.17], [-5.32, 5.12, 13.65], [-3.55, 4.09, 15.45], [-5.32, 5.12, 17.24], [-3.55, 4.09, 20.77], [-5.32, 5.12, 22.57], [-3.55, 4.09, 24.36], [-5.31, 5.1, 27.85], [-3.54, 4.09, 29.65], [-5.32, 5.12, 31.44], [-7.1, 4.09, 6.59], [-7.1, -4.09, 8.38], [-7.1, 4.09, 10.17], [-7.09, -4.09, 13.65], [-7.09, 4.09, 15.45], [-7.09, -4.09, 17.24], [-7.09, 4.09, 20.77], [-7.09, -4.09, 22.57], [-7.09, 4.09, 24.36], [-7.08, -4.1, 27.84], [-7.09, 4.09, 29.64], [-7.1, -4.09, 31.42], [-7.1, -2.05, 6.59], [-1.78, 5.12, 8.38], [-7.1, -2.05, 10.17], [-1.77, 5.12, 13.65], [-7.09, -2.05, 15.45], [-1.77, 5.12, 17.24], [-7.09, -2.05, 20.77], [-1.77, 5.12, 22.57], [-7.09, -2.05, 24.36], [-1.78, 5.12, 27.86], [-7.09, -2.05, 29.63], [-1.76, 5.12, 31.45], [-1.78, 7.17, 6.59], [-1.78, -1.02, 8.38], [-1.78, 7.16, 10.17], [-1.77, -1.02, 13.65], [-1.77, 7.17, 15.45], [-1.77, -1.02, 17.24], [-1.77, 7.17, 20.77], [-1.77, -1.02, 22.57], [-1.77, 7.17, 24.36], [-1.76, -1.03, 27.84], [-1.77, 7.16, 29.65], [-1.78, -1.01, 31.42], [-5.93, -3.03, 47.09], [-4.68, -0.56, 46.84], [-3.9, 3.37, 45.71], [-4.65, 0.94, 45.64], [-4.46, 5.13, 44.88], [-1.91, -1.56, 44.81], [-4.51, -2.07, 44.31], [-3.48, 0.51, 44.25], [-5.54, 5.63, 43.23], [-3.06, -1.25, 43.17], [-5.11, 3.87, 42.29], [-4.08, 6.45, 42.18], [-4.98, -3.28, 41.79], [-4.24, -0.74, 41.7], [-3.95, 3.35, 40.74], [-4.62, 1.01, 40.68], [-4.37, 5.11, 39.75], [-3.63, 7.65, 39.67], [-4.54, -2.07, 39.2], [-3.49, 0.49, 39.09], [-5.52, 5.62, 38.24], [-3.02, -1.3, 38.19], [-5.02, 3.86, 37.25], [-3.98, 6.37, 37.18], [-4.81, -3.34, 36.47], [-3.94, -0.86, 36.4], [-3.86, 3.46, 35.84], [-4.67, 0.88, 35.78], [-3.72, 4.81, 34.48], [-2.79, 7.4, 34.46], [-4.16, 2.09, 47.09], [-2.91, 4.56, 46.84], [-2.13, 8.49, 45.71], [-2.88, 6.06, 45.64], [-0.91, 1.03, 44.88], [-7.23, -2.58, 44.81], [-2.74, 3.04, 44.31], [-1.71, 5.62, 44.25], [-1.99, 1.53, 43.23], [-1.29, 3.87, 43.17], [-1.56, -0.23, 42.29], [-0.53, 2.35, 42.18], [-3.21, 1.84, 41.79], [-2.46, 4.38, 41.7], [-2.18, 8.47, 40.74], [-2.85, 6.13, 40.68], [-0.83, 1.02, 39.75], [-7.18, -2.59, 39.68], [-2.77, 3.04, 39.2], [-1.72, 5.61, 39.1], [-1.97, 1.52, 38.24], [-1.25, 3.81, 38.2], [-1.48, -0.24, 37.23], [-0.43, 2.27, 37.18], [-3.03, 1.79, 36.46], [-2.16, 4.26, 36.42], [-2.08, 8.56, 35.82], [-2.87, 5.98, 35.76], [-0.17, 0.72, 34.46], [-6.37, -2.8, 34.47], [-2.39, 7.2, 47.09], [-8.22, 3.54, 46.84], [-5.67, -1.75, 45.71], [-6.42, -4.18, 45.64], [-6.23, 0.01, 44.88], [-5.46, 2.54, 44.81], [-8.06, 2.02, 44.31], [-7.03, 4.6, 44.25], [-7.31, 0.51, 43.23], [-6.61, 2.84, 43.17], [-6.88, -1.25, 42.29], [-5.85, 1.33, 42.18], [-1.44, 6.95, 41.79], [-7.78, 3.36, 41.7], [-5.73, -1.77, 40.74], [-6.39, -4.11, 40.68], [-6.15, -0.01, 39.76], [-5.41, 2.53, 39.68], [-8.09, 2.02, 39.21], [-7.04, 4.59, 39.09], [-7.29, 0.5, 38.25], [-6.57, 2.8, 38.2], [-6.79, -1.26, 37.25], [-5.74, 1.25, 37.21], [-8.35, 0.76, 36.49], [-7.49, 3.24, 36.43], [-5.64, -1.66, 35.84], [-6.43, -4.25, 35.75], [-5.56, -0.26, 34.51], [-4.69, 2.33, 34.51]], "largest_force_eV_per_A": 0.028}, "notes_on_the_results": {"warnings": ["The Fermi level has reached r²SCAN's own valence band, whose carriers hold it back, so the barriers are less sure. The edges are read just behind the relaxed atoms."]}, "run_times": ["structure search with the learned potential PET-MAD and D3 (174 atoms): 208 s on 16 vCPUs (Intel Xeon).", "r²SCAN+rVV10 potentials and edges of a bulk crystal in our DFT code (6 atoms): 4 s on 16 vCPUs (AMD EPYC).", "HSE06 band edges of a bulk crystal in our DFT code (6 atoms): 31 s on 16 vCPUs (Intel Xeon).", "r²SCAN+rVV10 relaxation of a slab in our DFT code, 3 runs (84 to 174 atoms): 45 to 1,467 s each on 16 vCPUs (AMD EPYC).", "r²SCAN+rVV10 single point of a slab in our DFT code (174 atoms): 288 s on 60 vCPUs (AMD EPYC).", "r²SCAN+rVV10 single point of a slab in our DFT code, 2 runs (84 to 90 atoms): 75 to 142 s each on 16 vCPUs (AMD EPYC)."]}